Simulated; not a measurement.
{"film": "amorphous In–La oxide (In:La = 5:1)", "defect": "one H in an oxygen vacancy", "series": "Single H atoms in oxygen vacancies in amorphous In–La oxide (In:La = 5:1), from site to site", "method": "Plane-wave PAW DFT in our DFT code, at the one k-point (¼, ¼, ¼) and at the film's own fixed lattice. r²SCAN found the structures, with the middle of a smooth cutoff at 330 eV in the searches and then at 540 eV. HSE06, DD-PBE0 and HISS are single points at those structures, at 510 eV. DD-PBE0 has 1/ε∞ = 0.245 of exact exchange, by the film's calculated ε∞, and HISS is a double range-separated hybrid. An even number of electrons was relaxed without spin, and then tested for a lower magnetic state in r²SCAN, but in the hybrids only at saddles with a narrow gap. \"HSE06, relaxed\" is no single point, but has each structure converged again in HSE06. At each charge DFT relaxed starting structures about the site, and for a full shell that stayed there a learned potential proposed more. The lowest form at the site was taken, which needn't be the lowest in the cell. Where hops were searched, it then settled, step by step, into any lower minimum that it reaches with its electrons kept, either over less than 0.2 eV or, if that minimum is no hop away, by a way no higher than its lowest hop. Values are for the settled form unless they say otherwise. Only forms with the H on metal were searched, and a hydroxyl beside trapped electrons may lie lower, as one did by 1.1 eV in r²SCAN in a cell of amorphous SnO₂. Further electrons count as the defect's if a metal within 4.2 Å of the H has a good share of them, so their trap may be a new bond beside it. Some starts at −1 moved metals, an O or the H by 1 to 3 Å to make room for one, and how fast such a form arises is unknown. The learned potential followed up only the first round of those starts, and only where that gave a new or lower form. A hop moves an O or H by over 1.5 Å to another site, or changes what an H is bonded to. It keeps any trapped electrons at every minimum and saddle on its way, and in r²SCAN has a barrier back of at least 0.15 eV. Its barrier is r²SCAN's highest saddle over the start, with no zero-point energy or correction for images. Where it has several, those within 0.1 eV of that one were tested too, and some lower ones, as where its prefactor is large. Its rate adds the waiting time over any of them that lengthens the wait by a quarter or more in some method. An untested one may still be the slowest. A rate is along that one way, and counts no time in any minimum but the start. A hop's end may fall further. A single hop may be undone, so these aren't the activation energies of diffusion. Climbing-image nudged elastic bands (NEBs) ran towards the likeliest neighbouring minima. A saddle was sought at each hump, and any that converged was relaxed down both sides, until saddles, or NEBs with no hump, joined the two ends, or a few rounds had run. The lowest hops found are given, with each sort of end in turn. Rates are from harmonic transition-state theory with quantum modes and no thermal expansion, times Skodje and Truhlar's tunnelling factor for a parabolic barrier. A prefactor is one saddle's rate divided by exp(−barrier/kT), so it includes the zero-point energy, which the barrier leaves out. Every method's rate has r²SCAN's prefactor, in which any other mode within 15 cm⁻¹ of zero counts as 15. The modes are the whole cell's, at the lower cutoff. Structures and charges are r²SCAN's. A metal counts as bonded to O and to H within 2.65 and 2.45 Å for In and 3.2 and 2.9 Å for La. A bond to O is broken or made if it passes that by 0.15 Å on both sides. Coordinates are in Å from the O, the vacant site, the H or the middle of two H.", "film's_making": "The film is modelled by 6 cubic and periodic cells of 150 atoms, with no surface and no hydrogen of their own. They're fully oxidised (In at +3, La at +3), so no cation dopes them, and they have no carriers. A learned potential cooled each from a melt, at 30 K/ps from 1,900 to 700 K, at no pressure. Its cations began mixed at random, and cells so small can't show whether they would separate. r²SCAN relaxed the cells to zero pressure, though a cube keeps a shear stress, mostly of 1 to 2 GPa, and aged them: it put a vacancy (neutral, and +2) or a proton at each O, or a hydride beside each metal atom, relaxed, undid that and relaxed again, and kept forms that were over 0.04 eV lower with no O–O or metal–metal bond. A wider search can still find lower ones. A sputtered or ALD film isn't made so, and its structure may differ.", "known_errors": "A random sample of defects was repeated, across some tens of amorphous oxides of In or Sn with various other cations. At the same structures, 55 r²SCAN barriers differed in VASP by 0.04 eV (root mean square; 5% of their mean). Against the RPA at the same structures, 227 barriers differed by 14% of their mean in r²SCAN, 8% in HSE06, 7% in DD-PBE0 and 18% in HISS (root mean squares). On average r²SCAN's were 7% lower, and HISS's 7% higher. The following tests are of the same methods in amorphous In–Ga–Zn oxides, and not in this film. At 34 sites r²SCAN's search was repeated with twice the effort and another seed. Of their 50 lowest barriers, 37 stayed within 0.05 eV. The rest moved by a median of 24%, and three several-fold, mostly as the defect began in another form. At the full cutoff and with opposite finite differences, 12 hops' r²SCAN prefactors moved by 0.08 of a decade (root mean square; 20%), but the harmonic approximation itself wasn't tested. Converged again in cells eight times as large, in r²SCAN at the lower cutoff, 61 barriers moved by 0.10 eV (root mean square; 12% of their mean), and most where the defect rearranges the film widely. Nine more had saddles whose filled level lay over r²SCAN's conduction edge or within 0.3 eV of it, and at least four of those ionised. Even with their electrons kept at the defect, the nine fell by 25% on average (17% in HSE06 at those structures), and two by over 75%.", "lab_check": "Nothing that this method gives for defects in this film has been checked against measurements. Against six measured amorphous oxides with Sn or Mg, HSE06's gaps were on average 31% too narrow, and HISS's and DD-PBE0's 12 and 15% off (root mean squares). What follows is of the same method in oxides of In, Ga and Zn alone. We found no measured barrier or rate that is known to be this defect's, so these values are unchecked. Models of films' anneals and transistors' drift that were built on like calculations have missed their tests against measurements.", "cell": {"atoms": "In50 La10 O90", "side_Å": 12.73, "film's_density_g/cm³": 6.82}, "site": "cell 6, site 114 (In2La2), an O that was chosen at random, apart from its cell's others", "charges": [{"charge": "+1", "start": {"vacant_O_site_in_the_perfect_film": {"its_metals_(and_how_many_O_each_has)": "In at 2.07 Å (6 O), In at 2.09 Å (6 O), La at 2.53 Å (8 O), La at 2.59 Å (8 O)", "Bader_charge_e": -1.32, "electron's_potential_energy_over_the_mean_at_O_eV": 0.21}, "hydrogen_is": "H on metal", "hydrogen": [{"nearest_O_Å": 2.821, "its_metals": "In at 1.93 Å (5 O), In at 1.97 Å (5 O), La at 2.80 Å (7 O)", "Bader_charge_e": -0.5}]}, "search": "48 relaxations at neighbouring places, 31 NEBs and 31 saddles", "hops": [{"hop": "from H on metal to a hydroxyl", "saddles_on_the_way": 1, "H_moves_Å": [2.81], "film's_change": {"furthest_move": "O by 0.51 Å", "move_over_0.5_Å": "1 O", "bonds_broken": "2 In–O", "bonds_made": "1 La–O"}, "saddle": {"its_unstable_mode_moves_most": "H", "hydrogen": [{"nearest_O_Å": 1.572, "its_metals": "In at 1.96 Å (5 O), La at 2.72 Å (7 O)", "Bader_charge_e": -0.13}], "imaginary_wavenumber_cm⁻¹": 1180}, "end": {"hydrogen_is": "a hydroxyl", "hydrogen": [{"nearest_O_Å": 0.982, "next_O_Å": 2.04, "between_those_O_Å": 3.01, "nearest_O's_metals": "In at 2.24 Å (6 O), In at 2.41 Å (6 O), In at 2.44 Å (6 O)", "Bader_charge_e": 0.57}], "trapped_electrons": {"of_the_highest_filled_level": "In with 4 O has 19% (and gains 0.60 e), In with 5 O has 18% (and gains 0.56 e)", "closest_of_those_metals": "In–In at 2.98 Å, against 3.69 in the perfect film"}}, "end_over_the_start_eV": {"r²SCAN": -0.21, "HSE06": -0.34, "DD-PBE0": -0.34, "HISS": -0.24, "HSE06, relaxed": -0.34}, "barrier's_range_across_methods": {"eV": 0.33, "percent_of_their_mean": 23}, "zero-point_change_eV": -0.08, "rates": {"100 °C": {"prefactor_THz": 2000.0, "log10_of_the_rate_per_second": {"r²SCAN": -2.4, "HSE06": -3.4, "DD-PBE0": -3.5, "HISS": -6.9, "HSE06, relaxed": -3.5}, "range_in_decades": 4.5, "H's_rate_over_D's": 3.0}, "250 °C": {"prefactor_THz": 820.0, "log10_of_the_rate_per_second": {"r²SCAN": 2.3, "HSE06": 1.5, "DD-PBE0": 1.5, "HISS": -0.9, "HSE06, relaxed": 1.5}, "range_in_decades": 3.2, "H's_rate_over_D's": 2.0}, "400 °C": {"prefactor_THz": 590.0, "log10_of_the_rate_per_second": {"r²SCAN": 5.0, "HSE06": 4.4, "DD-PBE0": 4.4, "HISS": 2.5, "HSE06, relaxed": 4.3}, "range_in_decades": 2.5, "H's_rate_over_D's": 1.7}}}, {"hop": "from H on metal to a hydroxyl", "saddles_on_the_way": 3, "H_moves_Å": [0.31], "film's_change": {"furthest_move": "O by 2.04 Å", "move_over_0.5_Å": "8 O, 2 In and 1 La", "bonds_broken": "7 In–O and 2 La–O", "bonds_made": "3 In–O and 4 La–O"}, "saddle": {"its_unstable_mode_moves_most": "H", "hydrogen": [{"nearest_O_Å": 1.393, "next_O_Å": 2.8, "between_those_O_Å": 2.63, "its_metals": "In at 1.81 Å (3 O), La at 2.62 Å (8 O), La at 2.79 Å (8 O)", "Bader_charge_e": 0.02}], "atoms_within_3.5_Å_of_the_moving_H_xyz": "H 0.00 0.00 0.00; O 0.15 -0.92 -1.04; In 0.16 1.16 1.38; In 1.84 -1.77 -0.43; La -2.14 -1.41 -0.58; La 0.61 1.13 -2.47; O -1.78 0.51 -2.10; O 0.96 2.78 -0.75; O -1.28 -1.82 2.22; O 3.04 0.97 0.37; O 1.12 0.01 3.03; O -3.24 0.48 1.06; O 1.68 -2.70 1.36", "imaginary_wavenumber_cm⁻¹": 654}, "end": {"hydrogen_is": "a hydroxyl", "hydrogen": [{"nearest_O_Å": 1.009, "next_O_Å": 2.74, "between_those_O_Å": 2.76, "nearest_O's_metals": "In at 2.07 Å (5 O), La at 2.60 Å (8 O), La at 2.61 Å (8 O)", "Bader_charge_e": 0.43}], "trapped_electrons": {"of_the_highest_filled_level": "In with 3 O has 27% (and gains 0.98 e)"}}, "end_over_the_start_eV": {"r²SCAN": 0.95, "HSE06": 0.77, "DD-PBE0": 0.78, "HISS": 0.87, "HSE06, relaxed": 0.74}, "barrier_eV": {"HSE06": 1.2, "DD-PBE0": 1.21, "HISS": 1.29, "HSE06, relaxed": 1.18}, "barrier's_range_across_methods": {"eV": 0.13, "percent_of_their_mean": 11}, "zero-point_change_eV": -0.02, "rates": {"100 °C": {"prefactor_THz": 93.0, "log10_of_the_rate_per_second": {"r²SCAN": -3.8, "HSE06": -2.3, "DD-PBE0": -2.3, "HISS": -3.5, "HSE06, relaxed": -2.0}, "range_in_decades": 1.8, "H's_rate_over_D's": 1.7}, "250 °C": {"prefactor_THz": 78.0, "log10_of_the_rate_per_second": {"r²SCAN": 1.2, "HSE06": 2.3, "DD-PBE0": 2.3, "HISS": 1.5, "HSE06, relaxed": 2.5}, "range_in_decades": 1.3, "H's_rate_over_D's": 1.5}, "400 °C": {"prefactor_THz": 72.0, "log10_of_the_rate_per_second": {"r²SCAN": 4.0, "HSE06": 4.9, "DD-PBE0": 4.8, "HISS": 4.2, "HSE06, relaxed": 5.0}, "range_in_decades": 1.0, "H's_rate_over_D's": 1.4}}}, {"hop": "H moves among the metals", "saddles_on_the_way": 1, "H_moves_Å": [3.57], "film's_change": {"furthest_move": "O by 0.81 Å", "move_over_0.5_Å": "2 O and 1 In", "bonds_broken": "3 In–O and 1 La–O", "bonds_made": "1 In–O and 1 La–O"}, "saddle": {"its_unstable_mode_moves_most": "H", "hydrogen": [{"nearest_O_Å": 2.521, "its_metals": "In at 2.11 Å (5 O), In at 2.13 Å (5 O)", "Bader_charge_e": -0.5}], "atoms_within_3.5_Å_of_the_moving_H_xyz": "H 0.00 0.00 0.00; In -1.14 0.56 1.69; In -0.73 0.45 -1.94; In 2.17 -0.51 1.10; O -1.78 -1.45 1.05; O 0.07 2.24 -1.18; O 0.65 -0.12 2.53; O 0.26 -1.44 -2.27; O 2.62 0.48 -0.70; O -0.49 2.61 1.41; O -2.89 1.26 0.41; La 1.76 2.66 0.35; O -2.59 -0.72 -1.93; La -0.73 -3.22 -0.83", "imaginary_wavenumber_cm⁻¹": 196}, "end": {"hydrogen_is": "H on metal", "hydrogen": [{"nearest_O_Å": 2.552, "its_metals": "In at 1.89 Å (5 O), In at 1.98 Å (5 O)", "Bader_charge_e": -0.48}]}, "end_over_the_start_eV": {"r²SCAN": 1.8, "HSE06": 1.71, "DD-PBE0": 1.73, "HISS": 1.73, "HSE06, relaxed": 1.7}, "barrier_eV": {"HSE06": 2.0, "DD-PBE0": 2.0, "HISS": 2.13, "HSE06, relaxed": 1.99}, "barrier's_range_across_methods": {"eV": 0.14, "percent_of_their_mean": 7}, "zero-point_change_eV": -0.02, "rates": {"100 °C": {"prefactor_THz": 3.6, "log10_of_the_rate_per_second": {"r²SCAN": -14.3, "HSE06": -14.4, "DD-PBE0": -14.5, "HISS": -16.2, "HSE06, relaxed": -14.3}, "range_in_decades": 1.9, "H's_rate_over_D's": 1.4}, "250 °C": {"prefactor_THz": 3.1, "log10_of_the_rate_per_second": {"r²SCAN": -6.6, "HSE06": -6.7, "DD-PBE0": -6.8, "HISS": -8.0, "HSE06, relaxed": -6.7}, "range_in_decades": 1.3, "H's_rate_over_D's": 1.3}, "400 °C": {"prefactor_THz": 2.9, "log10_of_the_rate_per_second": {"r²SCAN": -2.4, "HSE06": -2.5, "DD-PBE0": -2.5, "HISS": -3.5, "HSE06, relaxed": -2.4}, "range_in_decades": 1.0, "H's_rate_over_D's": 1.2}}}]}], "note_on_the_runs": "A run of rough relaxations has up to four, with the time of all and the steps of the longest.", "run_times": ["rough r²SCAN relaxations of a search, in our DFT code, 14 runs (150 atoms): 405 to 1,426 s each on 4 vCPUs (AMD EPYC, Intel Xeon).", "rough r²SCAN bands, with their saddles and descents, in our DFT code, 31 runs (150 atoms): 138 to 5,267 s each on 4 vCPUs (AMD EPYC, Intel Xeon).", "r²SCAN saddle search and single point, in our DFT code, 3 runs (150 atoms): 258 to 573 s each on 8 vCPUs (Intel Xeon).", "single points in HSE06, DD-PBE0, HISS, with the search for lower states, in our DFT code, 5 runs (150 atoms): 661 to 1,007 s each on 16 vCPUs (AMD EPYC, Intel Xeon).", "HSE06 saddle search and single point, in our DFT code, 3 runs (150 atoms): 879 to 1,219 s each on 16 vCPUs (AMD EPYC).", "r²SCAN relaxation and single point, in our DFT code, 3 runs (150 atoms): 708 to 831 s each on 8 vCPUs (Intel Xeon).", "HSE06 relaxation and single point, in our DFT code, 3 runs (150 atoms): 396 to 780 s each on 16 vCPUs (AMD EPYC, Intel Xeon).", "the whole cell's rough r²SCAN force constants, by finite differences, in our DFT code, 4 runs (150 atoms): 161 to 184 s each on one H100.", "single points in HSE06, DD-PBE0, HISS, with the search for lower states, in our DFT code (150 atoms): 1,818 s on 32 vCPUs (Intel Xeon)."]}